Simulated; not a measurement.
{"reaction": "GaF3 + HBr → GaBrF2 + HF", "what": "Protolysis in the gas: the Br of HBr takes the place of F on Ga, and that leaves with its H.", "about": "One reaction of two uncharged molecules in the gas. The first is a precursor for atomic layer or chemical vapour deposition, a fragment of one or the product of its earlier exchanges, and the other a co-reactant, etchant, by-product or radical that it may meet. Such reactions run where doses overlap, and are only analogues of those on a surface. The reaction was listed by rule, so the same pair may react faster in another way, and its molecules may never have been made. Each is taken as a monomer, though some, such as BH3 and many of Al's, dimerise. Formulas show which atoms are joined, and no multiple bonds.", "method": {"program": "PySCF 2.15.1, in Gaussian basis sets with density fitting. Elements beyond Kr have scalar-relativistic core potentials, and lighter ones no relativity.", "search": "The learned potential OrbMol-v2 searched each molecule's shapes, conformers and spins. It sought the path from random guesses with the bonds half made, and by drawing the free molecules together, and followed each saddle down on both sides. Isomers of one complex are taken to interconvert freely.", "structures": "The lowest few forms of each molecule and the lowest path's saddles were relaxed in ωB97X-D3(BJ), in def2-TZVP with def2-SVP on C and H. So were that path's intermediates, and the reactants' complex and the deepest one where the potential binds them by over 34 kJ/mol, in one whole spin. That functional also gave the harmonic vibrations (by finite differences), the dipoles, the Mayer bond orders and the Hirshfeld charges, whose free atoms are spherical, spin-restricted Hartree–Fock ones.", "energies": "Single points on those structures in def2-TZVPD, with no counterpoise correction. ωB97M-V is the main method, and each molecule has the spin that is lowest in it. Open shells are unrestricted, and so is a singlet saddle, pair's complex or molecule with a partly filled d shell, where ωB97X-D3(BJ) finds that lower. Those states were tested for stability only in that functional, from which the others start. The d⁰ molecules of Cr, Ru and Os were tested too, unless a doubt says otherwise, but are taken as open shells only where all four functionals prefer that by 8 kJ/mol or more, since exact exchange favours it. Other singlet molecules are restricted and untested. r²SCAN has no exact exchange, and usually puts barriers too low. Spin–orbit coupling is left out, but for the levels of free O, OH and halogen atoms, which are from separate first-order PBE0 runs in our DFT code.", "CCSD(T)": "On restricted Hartree–Fock orbitals with a frozen core, in def2-TZVPP, plus MP2's change on going to def2-QZVPP. It isn't extrapolated to a complete basis. Transition metals' outer s and p shells, and the d shells of Ga to Br and In to I, are correlated in these valence bases with no counterpoise correction, which overbinds their saddles and complexes (by up to 26 kJ/mol, or 39%, in a few tests in MP2).", "thermal_terms": "Ideal gases at 1 bar, of rigid rotors with unscaled harmonic vibrations, each in one conformer. The entropy of modes under about 100 cm⁻¹ is damped by Grimme's formula. All the methods share these terms.", "rates": "Transition-state theory from the free reactants over each saddle, with Eckart's tunnelling. That is in series with their meeting, as hard spheres 5 Å across, and with the products' parting, by detailed balance with such a meeting (or for a single product, with its falling apart at kT/h). They're forward rates, in the limit of high pressure, with any complex in a steady state. An error of 10 kJ/mol changes one eightfold at 300 °C. The shared entropies' error can be tenfold too, and isn't in the spread."}, "known_errors": ["Against measurements on small molecules, ωB97M-V missed three of our five marks. Its reaction enthalpies are off by 7 kJ/mol on average (8%) in 27 cases with no transition metal, which passed, and by 20 (24%) in 14 with one, which missed. Its 16 rates of abstraction are off threefold on average, which passed. Its 12 other rates are off twentyfold, and their changes between like cases by 106%, which missed. The worst are its only two of transition metals: Ti(NMe2)4 with NH3 is ten million times too slow, for no known reason, and Fe(CO)4 with H2, which changes spin, 20,000 times too fast. Its 20 activation energies are off by 7 kJ/mol (42%), which missed. In that order CCSD(T), which lacks that Ti case, is off by 6%, 16%, elevenfold, eightfold and 21%. Four more cases have no calculated rate. Nearly all the rates are of silanes and germanes, and none is of Mo, W, Ru, Rh or Ir, nor of an exchange between centres, a silylation, an addition to an oxo or a transfer of O.", "In 47 random cases with a rate, most of them small, a separate search from other random starts gave one over ten times higher in 1 (2%), by 300,000 times, and over ten times lower in 2.", "DFT refines only the potential's lowest saddle for a stage, unless that fails. "], "molecules": {"GaF3": {"spin": "singlet", "reacting_bonds": ["Ga–F 1.73 Å, order 1.06"], "charges_e": ["Ga +0.83"], "dipole_D": 0.02, "symmetry_number": 6}, "HBr": {"spin": "singlet", "reacting_bonds": ["H–Br 1.42 Å, order 0.99"], "dipole_D": 0.95, "symmetry_number": 1}, "GaBrF2": {"spin": "singlet", "reacting_bonds": ["Ga–Br 2.23 Å, order 1.21"], "charges_e": ["Ga +0.68"], "dipole_D": 1.33, "symmetry_number": 2}, "HF": {"spin": "singlet", "reacting_bonds": ["H–F 0.93 Å, order 0.97"], "dipole_D": 1.9, "symmetry_number": 1}}, "reaction_enthalpy_at_298_K_kJ_mol": {"ωB97M-V": -44.5, "PW6B95-D3(BJ)": -46.7, "PBE0-D3(BJ)": -50.1, "r²SCAN-D4": -42.9, "CCSD(T)": -45.4, "range": "7.2 kJ/mol, 16% of their mean size", "signs": "agree"}, "of_which_zero_point_kJ_mol": 5.3, "reaction_entropy_at_298_K_J_mol_K": 6.3, "ωB97M-V_reaction_free_energy_at_1_bar_kJ_mol": {"100 °C": -46.8, "200 °C": -47.4, "300 °C": -48.0, "400 °C": -48.6}, "paths": [{"whole_spin": "singlet", "tries": 64, "path": "The lowest found. A lower one may exist.", "stages": [{"no_barrier": "On the potential the free reactants can fall together into the products' complex with no barrier. ωB97X-D3(BJ) single points at 20 places on that approach, from +0 to -105 kJ/mol over those molecules in their lowest spins, show none over 4 kJ/mol, though one between two of them wouldn't show, and that functional and basis tend to bind more than ωB97M-V does."}], "lowest_complexes_found": [{"what": "the products' complex", "enthalpy_over_the_free_reactants_at_298_K_kJ_mol": {"ωB97M-V": -94.8, "PW6B95-D3(BJ)": -92.8, "PBE0-D3(BJ)": -96.5, "r²SCAN-D4": -98.0, "range": "5.2 kJ/mol, 5% of their mean size", "signs": "agree"}, "entropy_at_298_K_J_mol_K": -112.3, "parting": ["Ga–F 2.16 Å, order 0.29", "H–Br 3.90 Å, order 0.00"], "forming": ["Ga–Br 2.24 Å, order 1.18", "H–F 0.95 Å, order 0.88"], "charge_on_the_first_reactants_atoms_e": -0.1}, {"what": "the reactants' complex", "enthalpy_over_the_free_reactants_at_298_K_kJ_mol": {"ωB97M-V": -44.8, "PW6B95-D3(BJ)": -43.6, "PBE0-D3(BJ)": -45.9, "r²SCAN-D4": -50.7, "range": "7.1 kJ/mol, 15% of their mean size", "signs": "agree"}, "entropy_at_298_K_J_mol_K": -109.1, "parting": ["Ga–F 1.75 Å, order 0.97", "H–Br 1.43 Å, order 0.95"], "forming": ["Ga–Br 2.62 Å, order 0.36", "H–F 2.61 Å, order 0.00"], "charge_on_the_first_reactants_atoms_e": -0.3}]}], "rates": {"no_saddle": "The methods enter only by the reaction's free energy, so their agreement says nothing of the rate's error.", "°C": [100, 200, 300, 400], "log10_rate_constant_cm3_per_molecule_and_s": {"hard spheres": [-9.5, -9.5, -9.4, -9.4]}, "ωB97M-V_log10_chance_per_collision": [0.0, 0.0, 0.0, 0.0], "ωB97M-V_limited_at_300_°C_by": "the reactants' meeting, so this is only a ceiling, and the need to line up can make the real rate far lower"}, "run_times": ["search over shapes, conformers and spins, with the learned potential OrbMol-v2, 4 runs (2 to 4 atoms): 12 to 19 s each on 4 vCPUs (AMD EPYC, Intel Xeon).", "ωB97X-D3(BJ) relaxations and vibrations, and single points in four functionals, in PySCF, 3 runs (2 to 4 atoms): 10 to 86 s each on 4 vCPUs (AMD EPYC, Intel Xeon).", "ωB97X-D3(BJ) relaxations and vibrations, and single points in four functionals, in PySCF (4 atoms): 74 s on 8 vCPUs (AMD EPYC).", "search for a reaction's path, with the learned potential OrbMol-v2 (6 atoms): 189 s on 16 vCPUs (AMD EPYC).", "ωB97X-D3(BJ) single points along a path, in PySCF (6 atoms): 107 s on 8 vCPUs (AMD EPYC).", "ωB97X-D3(BJ) relaxation of a complex, its vibrations, and single points in four functionals, in PySCF, 2 runs (6 atoms): 121 to 178 s each on 8 vCPUs (AMD EPYC, Intel Xeon).", "CCSD(T) in a triple-zeta basis, and MP2 in that and a quadruple-zeta one, in PySCF, 3 runs (2 to 4 atoms): 4 to 91 s each on 4 vCPUs (AMD EPYC, Intel Xeon).", "CCSD(T) in a triple-zeta basis, and MP2 in that and a quadruple-zeta one, in PySCF (4 atoms): 125 s on 8 vCPUs (Intel Xeon)."]}